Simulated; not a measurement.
{"reaction": "Ir(MeCp)(chd) + H → Ir(cyclo[CH2CHCHCHCHCH])(MeCp) + H2", "what": "Abstraction in the gas: H takes H from C.", "abbreviations": {"MeCp": "methylcyclopentadienyl, C6H7", "chd": "1,3-cyclohexadiene, C6H8"}, "about": "One reaction of two uncharged molecules in the gas. The first is a precursor for atomic layer or chemical vapour deposition, a fragment of one or the product of its earlier exchanges, and the other a co-reactant, etchant, by-product or radical that it may meet. Such reactions run where doses overlap, and are only analogues of those on a surface. The reaction was listed by rule, so the same pair may react faster in another way, and its molecules may never have been made. Each is taken as a monomer, though some, such as BH3 and many of Al's, dimerise. Formulas show which atoms are joined, and no multiple bonds.", "method": {"program": "PySCF 2.15.1, in Gaussian basis sets with density fitting. Elements beyond Kr have scalar-relativistic core potentials, and lighter ones no relativity.", "search": "The learned potential OrbMol-v2 searched each molecule's shapes, conformers and spins. It sought the path from random guesses with the bonds half made, and by drawing the free molecules together, and followed each saddle down on both sides. Isomers of one complex are taken to interconvert freely.", "structures": "The lowest few forms of each molecule and the lowest path's saddles were relaxed in ωB97X-D3(BJ), in def2-TZVP with def2-SVP on C and H. So were that path's intermediates, and the reactants' complex and the deepest one where the potential binds them by over 34 kJ/mol, in one whole spin. That functional also gave the harmonic vibrations (by finite differences), the dipoles, the Mayer bond orders and the Hirshfeld charges, whose free atoms are spherical, spin-restricted Hartree–Fock ones.", "energies": "Single points on those structures in def2-TZVPD, with no counterpoise correction. ωB97M-V is the main method, and each molecule has the spin that is lowest in it. Open shells are unrestricted, and so is a singlet saddle, pair's complex or molecule with a partly filled d shell, where ωB97X-D3(BJ) finds that lower. Those states were tested for stability only in that functional, from which the others start. The d⁰ molecules of Cr, Ru and Os were tested too, unless a doubt says otherwise, but are taken as open shells only where all four functionals prefer that by 8 kJ/mol or more, since exact exchange favours it. Other singlet molecules are restricted and untested. r²SCAN has no exact exchange, and usually puts barriers too low. Spin–orbit coupling is left out, but for the levels of free O, OH and halogen atoms, which are from separate first-order PBE0 runs in our DFT code.", "thermal_terms": "Ideal gases at 1 bar, of rigid rotors with unscaled harmonic vibrations, each in one conformer. The entropy of modes under about 100 cm⁻¹ is damped by Grimme's formula. All the methods share these terms.", "rates": "Transition-state theory from the free reactants over each saddle, with Eckart's tunnelling. That is in series with their meeting, as hard spheres 5 Å across, and with the products' parting, by detailed balance with such a meeting (or for a single product, with its falling apart at kT/h). They're forward rates, in the limit of high pressure, with any complex in a steady state. An error of 10 kJ/mol changes one eightfold at 300 °C. The shared entropies' error can be tenfold too, and isn't in the spread."}, "known_errors": ["Against measurements on small molecules, ωB97M-V missed three of our five marks. Its reaction enthalpies are off by 7 kJ/mol on average (8%) in 27 cases with no transition metal, which passed, and by 20 (24%) in 14 with one, which missed. Its 16 rates of abstraction are off threefold on average, which passed. Its 12 other rates are off twentyfold, and their changes between like cases by 106%, which missed. The worst are its only two of transition metals: Ti(NMe2)4 with NH3 is ten million times too slow, for no known reason, and Fe(CO)4 with H2, which changes spin, 20,000 times too fast. Its 20 activation energies are off by 7 kJ/mol (42%), which missed. In that order CCSD(T), which lacks that Ti case, is off by 6%, 16%, elevenfold, eightfold and 21%. Four more cases have no calculated rate. Nearly all the rates are of silanes and germanes, and none is of Mo, W, Ru, Rh or Ir, nor of an exchange between centres, a silylation, an addition to an oxo or a transfer of O.", "In 47 random cases with a rate, most of them small, a separate search from other random starts gave one over ten times higher in 1 (2%), by 300,000 times, and over ten times lower in 2.", "DFT refines only the potential's lowest saddle for a stage, unless that fails. "], "molecules": {"Ir(MeCp)(chd)": {"spin": "singlet", "reacting_bonds": ["C–H 1.11 Å, order 0.93"], "charges_e": ["Ir +0.15", "C -0.08"], "dipole_D": 1.13, "symmetry_number": 1}, "H": {"spin": "doublet", "dipole_D": 0.0, "symmetry_number": 1}, "Ir(cyclo[CH2CHCHCHCHCH])(MeCp)": {"spin": "doublet", "charges_e": ["Ir +0.15"], "dipole_D": 1.34, "symmetry_number": 1}, "H2": {"spin": "singlet", "reacting_bonds": ["H–H 0.76 Å, order 1.00"], "dipole_D": 0.0, "symmetry_number": 2}}, "reaction_enthalpy_at_298_K_kJ_mol": {"ωB97M-V": -54.9, "PW6B95-D3(BJ)": -65.1, "PBE0-D3(BJ)": -54.3, "r²SCAN-D4": -76.3, "range": "22.0 kJ/mol, 35% of their mean size", "signs": "agree"}, "of_which_zero_point_kJ_mol": -11.7, "reaction_entropy_at_298_K_J_mol_K": 25.4, "ωB97M-V_reaction_free_energy_at_1_bar_kJ_mol": {"100 °C": -64.5, "200 °C": -67.5, "300 °C": -70.7, "400 °C": -74.0}, "paths": [{"whole_spin": "doublet", "tries": 208, "path": "The lowest found. A lower one may exist.", "stages": [{"saddle_between": "the reactants' complex and the products' complex, by descents on the potential, whose saddle is like this one", "imaginary_mode_cm-1": "1246i", "enthalpy_over_the_free_reactants_at_298_K_kJ_mol": {"ωB97M-V": 15.6, "PW6B95-D3(BJ)": 5.9, "PBE0-D3(BJ)": 1.9, "r²SCAN-D4": -14.8, "range": "30.4 kJ/mol, 318% of their mean size", "signs": "differ"}, "of_which_zero_point_kJ_mol": -6.6, "entropy_at_298_K_J_mol_K": -100.0, "parting": ["C–H 1.30 Å, order 0.52"], "forming": ["H–H 0.98 Å, order 0.44"], "charge_on_the_first_reactants_atoms_e": 0.05, "spin_on_them": 0.55, "structure_Å": "Ir 0.00 0.00 0.00; C -1.02 0.66 -3.06; H -0.68 0.80 -4.10; H -1.71 -0.20 -3.03; H -1.58 1.56 -2.76; C 0.15 0.43 -2.15; C 0.75 -0.85 -1.86; H 0.44 -1.81 -2.27; C 1.86 -0.61 -0.98; H 2.53 -1.37 -0.57; C 1.97 0.80 -0.76; H 2.72 1.29 -0.14; C 0.92 1.44 -1.48; H 0.72 2.51 -1.51; C -0.35 0.03 2.08; H 0.35 0.47 2.79; C -1.35 0.81 1.41; H -1.46 1.88 1.57; C -2.08 0.06 0.40; H -2.71 0.66 -0.27; C -2.60 -1.31 0.70; H -2.71 -1.88 -0.47; H -3.65 -1.35 1.05; C -1.61 -2.13 1.50; H -2.00 -2.37 2.51; H -1.41 -3.09 1.01; C -0.31 -1.34 1.61; H 0.56 -1.93 1.95; H -2.72 -2.31 -1.35"}], "lowest_complexes_found": [{"what": "the reactants' complex", "enthalpy_over_the_free_reactants_at_298_K_kJ_mol": {"ωB97M-V": -111.4, "PW6B95-D3(BJ)": -104.4, "PBE0-D3(BJ)": -105.4, "r²SCAN-D4": -124.4, "range": "20.0 kJ/mol, 18% of their mean size", "signs": "agree"}, "entropy_at_298_K_J_mol_K": -89.1, "parting": ["C–H 1.10 Å, order 0.92"], "forming": ["H–H 2.15 Å, order 0.00"], "other_bonds_between_the_two": ["Ir–H 1.59 Å, order 0.92"], "charge_on_the_first_reactants_atoms_e": 0.07, "spin_on_them": 0.98}]}], "rates": {"°C": [100, 200, 300, 400], "log10_rate_constant_cm3_per_molecule_and_s": {"ωB97M-V": [-13.4, -12.9, -12.5, -12.2], "PW6B95-D3(BJ)": [-12.1, -11.9, -11.7, -11.5], "PBE0-D3(BJ)": [-11.6, -11.5, -11.3, -11.2], "r²SCAN-D4": [-9.6, -9.8, -9.9, -10.0], "range": [3.8, 3.1, 2.6, 2.2]}, "ωB97M-V_log10_chance_per_collision": [-4.7, -4.3, -3.9, -3.7], "ωB97M-V_limited_at_300_°C_by": "a saddle", "ωB97M-V_tunnelling_factor_at_the_highest_saddle": [2.6, 1.8, 1.5, 1.4]}, "run_times": ["search over shapes, conformers and spins, with the learned potential OrbMol-v2, 2 runs (27 to 28 atoms): 219 to 221 s each on 16 vCPUs (AMD EPYC).", "ωB97X-D3(BJ) relaxations and vibrations, and single points in four functionals, in PySCF, 2 runs (27 to 28 atoms): 4,936 to 8,792 s each on 8 vCPUs (Intel Xeon).", "ωB97X-D3(BJ) relaxations and vibrations, and single points in four functionals, in PySCF, 2 runs (1 to 2 atoms): 3 to 8 s each on 4 vCPUs (AMD EPYC).", "search over shapes, conformers and spins, with the learned potential OrbMol-v2 (2 atoms): 12 s on 4 vCPUs (Intel Xeon).", "search for a reaction's path, with the learned potential OrbMol-v2, 2 runs (29 atoms): 590 to 1,250 s each on 16 vCPUs (AMD EPYC, Intel Xeon).", "ωB97X-D3(BJ) saddle search and vibrations, and single points in four functionals, in PySCF (29 atoms): 5,741 s on 8 vCPUs (Intel Xeon).", "ωB97X-D3(BJ) relaxation of a complex, its vibrations, and single points in four functionals, in PySCF (29 atoms): 7,012 s on 8 vCPUs (Intel Xeon)."]}